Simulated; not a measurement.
{"formula": "SrRh2Ge", "space_group": "Cmcm", "property": "orbital make-up of the electronic states", "method": {"name": "r²SCAN, with Löwdin's projections of the states", "program": "our DFT code", "known_error": "In our tests on 61 crystals, our DFT code and VASP agreed within 0.05 eV on a centre and 1 point on a share nine times in ten, but another choice of orbitals often changes a share by 10 to 60% of itself, and typically moves a centre by 0.1 eV, or by 0.3 for an early metal's d and 0.7 for a metal's p."}, "notes": ["Our DFT code projects the states on free atoms' orbitals, made orthogonal by Löwdin's method, and our own script averages over energy, so counts and shares are approximate.", "A shell's centre is the mean energy of the middle 80% of its filled states, over all its element's atoms, and its marks are the means around their 10% and 90% points. Its count includes its share of the bonds, so a formally empty shell has one too.", "Energies are from the Fermi level, and states are counted down to −12 eV, or −17 for Ge 4s and Ge 4p. A shell may have gaps between its marks, so its centre is a mean and needn't be a level. Weight in a distant band can pull a mark far out, and the centre too.", "Densities of states are of both spins, and are converged to about 5%, except beside narrow peaks and in dips. Those at the Fermi level are averaged over about 0.1 eV, so beside a steep edge they take in its tail.", "The rest of the states lies in shells that aren't named, such as most elements' outer s, or in no orbital, as between the atoms. Most metals' empty p shells aren't projected on, so their neighbours' counts and shares take in part of that weight.", "The empty d shell of Sr is projected on for the shares, and not for the counts.", "The d shell of Sr is wide enough to take in part of the neighbours' states, so its weight at the Fermi level can be too high."], "values": {"filled_shells": {"Rh 4d": {"electrons_per_atom": 8.6, "centre_eV": -2.32, "lower_mark_eV": -4.1, "upper_mark_eV": -0.7}, "Ge 4s": {"electrons_per_atom": 1.4, "centre_eV": -9.22, "lower_mark_eV": -9.9, "upper_mark_eV": -5.4}, "Ge 4p": {"electrons_per_atom": 2.8, "centre_eV": -3.45, "lower_mark_eV": -4.9, "upper_mark_eV": -0.9}}, "states_at_the_fermi_level_per_eV_per_atom": 0.22, "mean_states_per_eV_per_atom_in_ranges_from_the_fermi_level": {"−1.5 to 0 eV": 0.97, "−0.3 to 0 eV": 0.46, "0 to 0.3 eV": 0.34, "0 to 1.5 eV": 0.45}, "shares_at_the_fermi_level_percent": {"Rh 4d": 54, "Ge 4p": 16, "Sr 4d": 14, "Ge 4s": 4, "the rest": 13}, "states_at_the_fermi_level_per_eV_per_atom_of_its_element": {"Sr 4d": 0.12, "Rh 4d": 0.24, "Ge 4s": 0.032, "Ge 4p": 0.14}}, "structure": {"cell": {"a": 4.348, "b": 17.339, "c": 4.204}, "sites": [["Sr", "4c", 0, 0.0966, 0.25], ["Rh", "4c", 0, 0.46, 0.25], ["Rh", "4c", 0, 0.751, 0.25], ["Ge", "4c", 0, 0.3212, 0.25]], "relaxed_in": "r²SCAN", "starting_structure": "a guess, made by putting other elements into another crystal's structure, and relaxing or resizing it with learned potentials"}, "ground_state": {"method": "r²SCAN", "program": "our DFT code", "energy_above_hull_meV_per_atom": 0, "magnetic_order": "none"}, "notes_on_the_results": {"notes": ["Within 1.5 eV of the Fermi level the density of states, per eV and atom and averaged over about 0.1 eV, is highest (1.45) at the lower end of that range. Within 1.5 eV of the Fermi level it is lowest (0.20) at −0.05 eV."]}, "run_times": {"this_property": ["Our DFT code, r²SCAN single point with density of states, 2 runs (8 atoms, 9×9×9 k-mesh, 16×16×16 k-mesh for the density of states): 44 s each on 16 vCPUs (AMD EPYC).", "Of these, the runs added for the analysis of the shells (methods run: r²SCAN) used 12 vCPU-minutes.", "Of these, the runs added for the analysis of the Fermi level (methods run: r²SCAN) used 12 vCPU-minutes.", "A calculation may also rest on runs that weren't added for it."]}}